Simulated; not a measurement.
{"material": "Im-3m Cs(100) on F-43m InP(110)", "family": "metals on semiconductors and insulators", "design": {"substrate": "InP", "film": "Cs", "fit": 1}, "method": "One abrupt interface between two stoichiometric slabs in vacuum, at 0 K, with the film strained to the substrate. Indices are on the axes of each space group's standard setting. Each crystal was relaxed beforehand in r²SCAN+rVV10 in VASP. The learned potential PET-MAD ranked its faces and endings, and with D3 chose the arrangement, and but for magnetic metals and some other magnets set the film's thinning and inner displacements and each slab's far face, which DFT holds as they are. r²SCAN+rVV10 in our DFT code (PAW, 480 eV, dipole correction) relaxed up to 6 Å on each side of the interface, and the same atoms of each slab alone, for up to three pairs of endings. The values are those of the pair with the highest work of separation less the cost of its two cuts, which is the potential's less what the bare slabs gain in DFT. Band edges are those of the unstrained bulk crystals in HSE06, plus any spin–orbit shift from r²SCAN in VASP, lined up by the atoms' potentials in each slab's middle, and followed to the interface along any field there.", "check_against_measurements": {"summary": "The barriers were compared with published measurements on 249 pairs, whatever face was measured and with a pair's two barriers related by its measured gap, and were 0.45 eV off for electrons and 0.53 for holes (root mean square), with the largest misses on wide gaps. Their differences between two substrates under one metal beat predicting none, though for electrons only narrowly without the gaps of over 5 eV, but those between two metals on one substrate didn't: they were 0.44 eV off against 0.38, though 70% of those measured at 0.2 eV or more had the right sign. The works were compared with those of 62 pairs, mostly from liquid drops on ceramics or glass and then raised by 28% (the median by which the solid metals' calculated surface energies exceed their liquids' measured surface tensions), and were 0.76 J/m² too high on average, most of all on nitrides, SiC and diamond, and their differences were worse than predicting none (1.04 against 0.54 J/m²). The dipole is unchecked. Where two metals' barriers were calculated to differ by 0.65 eV or more, the measured difference was typically a third of that, so a ranking of metals is the calculation's, and may not hold in real contacts. The 25 electron barriers that were calculated at 0.6 eV or less, with 1.5 eV or more for holes, were 0.5 eV too low on average. About a fifth of the library was added after this comparison: most of its magnets, ordered alloys and semimetals, every crystal of over 24 atoms, and those with Pr, Nd or a noble gas. Eleven electron barriers with those metals, seven of them Cr's, were then 0.77 eV off, or 0.43 without Cr on BN, which was 2.2 eV too low. Three more were stopped unfinished.", "properties": {"electron barrier": {"bar": "missed, with an error in a change of substrate of 0.63 eV, against a bar of 0.40 and 1.31 for predicting no change", "least_change_taken_as_resolved": "0.65 eV"}, "hole barrier": {"bar": "missed, with an error in a change of substrate of 0.80 eV, against a bar of 0.40 and 1.71 for predicting no change", "least_change_taken_as_resolved": "0.8 eV"}}, "failed": {"a barrier's change between two metals on one substrate": "an error of 0.44 eV, against a bar of 0.40 and 0.38 for predicting no change", "work of separation": "an error in a change of 1.04 J/m², against a bar of 0.45 and 0.54 for predicting no change"}}, "known_limit": "Against measurements of liquid metals on crystals with a gap, this method's works of separation did worse than predicting no change. They are those of ideal, clean faces, and can be many times the measured ones, above all on diamond, SiC and nitrides. Our DFT code often warns that a k-mesh, which is shifted off Γ, lacks the crystal's symmetry. For 107 bulk crystals with that warning, the HSE06 gaps were within 0.1 eV of VASP's. Its effect on the slabs is untested.", "warnings": ["Nothing tests how far the two crystals would react in time, or whether this interface could be grown. Other faces, endings or oxygen contents can give very different values."], "caution": "Some of these results are doubtful; see the notes after them.", "substrate": {"formula": "InP", "space_group": "F-43m", "lattice_lengths_A": [5.886, 5.886, 5.886], "face": "(110)", "cells_in_the_ending": 1, "outer_planes_before_relaxing": "InP, InP at 2.1 Å", "on_the_relaxed_bare_face": "each element's outermost atom lies at a depth of 0.0 Å for P and 0.7 Å for In", "hse06_gap_eV": 1.38, "r2scan_rvv10_gap_without_spin_orbit_coupling_eV": 1.06, "spin_orbit_coupling_included": true, "bare_ionisation_energy_eV": 5.61, "bare_electron_affinity_eV": 4.23}, "film": {"formula": "Cs", "space_group": "Im-3m", "lattice_lengths_A": [6.161, 6.161, 6.161], "face": "(100)", "cells_in_the_ending": 1, "outer_planes_before_relaxing": "Cs, Cs at 3.1 Å", "note": "The lattice lengths are the unstrained crystal's, and the bare levels the strained film's.", "bare_work_function_eV": 2.04}, "fit": "2 cells of Cs(100) on 3 of InP(110), with [001] along [001], in 73.5 Å² and 74 atoms; the film is strained by +1.3% and −4.5% in the plane and +0.3% along its normal", "values": {"electron_barrier_eV": -0.01, "hole_barrier_eV": 1.4, "work_of_separation_J_per_m2": 0.87, "shortest_distance_across_A": 3.37, "interface_dipole_eV": -2.18}, "standard_errors": {"electron_barrier_eV": 0.2, "hole_barrier_eV": 0.2, "interface_dipole_eV": 0.2}, "definitions": {"electron_barrier_eV": "The substrate's conduction edge less the Fermi level.", "hole_barrier_eV": "The Fermi level less the substrate's valence edge.", "work_of_separation_J_per_m2": "The energy to part the interface into two relaxed slabs, with the film still strained.", "shortest_distance_across_A": "The shortest distance between an atom of the substrate and one of the film.", "interface_dipole_eV": "How far joining raises the film's levels against the substrate's, from where a common vacuum level puts them.", "standard_errors": "Rough allowances for tied endings, a field in a slab, charge in r²SCAN's bands or a semimetal's gap on the k-mesh. They aren't statistical, and leave out the method's own error."}, "search": ["the learned potential PET-MAD, with D3's dispersion, relaxed 32 placings, and has a work of separation of 0.84 J/m² for this one", "InP ends, before relaxing and in one cell of its face, in InP, InP at 2.1 Å"], "other_endings": [], "bonding": "shortest distance across 3.37 Å (Cs–P, the film's atom first); contacts within 1.17 times their covalent radii and 0.7 Å of both atoms' shortest: Cs–P 15.0 per nm² at 3.37–3.98 Å, Cs–In 6.8 per nm² at 3.49–4.07 Å", "structure": {"cell_A": [[0.0, 5.886, 0.0], [-12.486, 0.0, 0.0], [0.0, 0.0, 44.8]], "symbols": "In P In P In P In P In P In P In P In P In P In P In P In P In P In P In P In P In P In P In P In P In P In P In P In P In P In P In P In P In P In P In P In P In P Cs Cs Cs Cs Cs Cs Cs Cs", "substrate_atoms": 66, "positions_from_the_learned_potential_A": [[-8.33, 5.47, 7.48], [-6.24, 4.23, 6.82], [-6.24, 2.93, 9.04], [-8.32, 1.47, 9.14], [-8.32, 5.87, 11.23], [-6.24, 4.38, 11.17], [-6.24, 2.94, 13.28], [-8.32, 1.47, 13.28], [-8.32, 0.0, 15.36], [-6.24, 4.41, 15.36], [-6.24, 2.94, 17.44], [-8.32, 1.47, 17.44], [-8.32, 0.0, 19.52], [-6.24, 4.41, 19.52], [-6.24, 2.94, 21.6], [-8.32, 1.47, 21.6], [-8.31, 5.86, 23.63], [-6.24, 4.39, 23.7], [-6.11, 2.97, 25.81], [-8.27, 1.44, 25.76], [-8.31, 5.25, 27.18], [-6.13, 4.4, 27.97], [-4.16, 5.47, 7.48], [-2.08, 4.23, 6.82], [-2.08, 2.93, 9.04], [-4.16, 1.47, 9.14], [-4.16, 5.87, 11.23], [-2.08, 4.38, 11.17], [-2.08, 2.94, 13.28], [-4.16, 1.47, 13.28], [-4.16, 0.0, 15.36], [-2.08, 4.41, 15.36], [-2.08, 2.94, 17.44], [-4.16, 1.47, 17.44], [-4.16, 0.0, 19.52], [-2.08, 4.41, 19.52], [-2.08, 2.94, 21.6], [-4.16, 1.47, 21.6], [-4.16, 0.0, 23.68], [-2.09, 4.39, 23.7], [-2.22, 2.97, 25.81], [-4.17, 1.39, 25.81], [-4.18, 0.47, 28.28], [-2.21, 4.4, 27.97], [-0.0, 5.47, 7.48], [-10.41, 4.23, 6.82], [-10.4, 2.93, 9.04], [-12.48, 1.47, 9.14], [-12.48, 5.87, 11.23], [-10.4, 4.38, 11.17], [-10.41, 2.94, 13.28], [0.0, 1.47, 13.28], [0.0, 0.0, 15.36], [-10.41, 4.41, 15.36], [-10.41, 2.94, 17.44], [0.0, 1.47, 17.44], [0.0, 0.0, 19.52], [-10.41, 4.41, 19.52], [-10.41, 2.94, 21.6], [0.0, 1.47, 21.6], [-0.02, 5.86, 23.63], [-10.41, 4.39, 23.73], [-10.41, 2.81, 25.75], [-0.06, 1.44, 25.76], [-0.03, 5.25, 27.18], [-10.41, 4.16, 28.05], [-4.2, 4.16, 37.98], [-1.1, 1.22, 34.77], [-4.17, 3.84, 30.9], [-7.74, 1.88, 29.5], [-10.44, 4.16, 37.98], [-7.34, 1.22, 34.77], [-10.51, 4.57, 31.71], [-0.65, 1.86, 29.49]], "relaxed_positions_A": [[-8.33, 5.47, 7.48], [-6.24, 4.23, 6.82], [-6.24, 2.93, 9.04], [-8.32, 1.47, 9.14], [-8.32, 5.87, 11.23], [-6.24, 4.38, 11.17], [-6.24, 2.94, 13.28], [-8.32, 1.47, 13.28], [-8.32, 0.0, 15.36], [-6.24, 4.41, 15.36], [-6.24, 2.94, 17.44], [-8.32, 1.47, 17.44], [-8.32, 0.0, 19.52], [-6.24, 4.41, 19.52], [-6.24, 2.94, 21.6], [-8.32, 1.47, 21.6], [-8.31, 5.87, 23.65], [-6.24, 4.39, 23.7], [-6.11, 2.99, 25.85], [-8.27, 1.46, 25.77], [-8.31, 5.2, 27.12], [-6.14, 4.39, 28.01], [-4.16, 5.47, 7.48], [-2.08, 4.23, 6.82], [-2.08, 2.93, 9.04], [-4.16, 1.47, 9.14], [-4.16, 5.87, 11.23], [-2.08, 4.38, 11.17], [-2.08, 2.94, 13.28], [-4.16, 1.47, 13.28], [-4.16, 0.0, 15.36], [-2.08, 4.41, 15.36], [-2.08, 2.94, 17.44], [-4.16, 1.47, 17.44], [-4.16, 0.0, 19.52], [-2.08, 4.41, 19.52], [-2.08, 2.94, 21.6], [-4.16, 1.47, 21.6], [-4.16, -0.0, 23.69], [-2.09, 4.39, 23.7], [-2.22, 2.99, 25.85], [-4.16, 1.39, 25.81], [-4.17, 0.39, 28.23], [-2.2, 4.4, 28.01], [-0.0, 5.47, 7.48], [-10.41, 4.23, 6.82], [-10.4, 2.93, 9.04], [-12.48, 1.47, 9.14], [-12.48, 5.87, 11.23], [-10.4, 4.38, 11.17], [-10.41, 2.94, 13.28], [0.0, 1.47, 13.28], [0.0, 0.0, 15.36], [-10.41, 4.41, 15.36], [-10.41, 2.94, 17.44], [0.0, 1.47, 17.44], [0.0, 0.0, 19.52], [-10.41, 4.41, 19.52], [-10.41, 2.94, 21.6], [0.0, 1.47, 21.6], [-0.01, 5.87, 23.65], [-10.41, 4.39, 23.73], [-10.41, 2.84, 25.8], [-0.06, 1.46, 25.77], [-0.02, 5.2, 27.11], [-10.41, 4.19, 28.11], [-4.2, 4.18, 38.11], [-1.1, 1.24, 34.9], [-4.17, 3.72, 30.88], [-7.76, 1.83, 29.49], [-10.44, 4.18, 38.11], [-7.34, 1.24, 34.9], [-10.48, 4.56, 31.75], [-0.61, 1.81, 29.48]], "largest_force_eV_per_A": 0.035}, "notes_on_the_results": {"warnings": ["The Fermi level has reached r²SCAN's own conduction band, whose carriers hold it back, so the barriers are less sure. The edges are read just behind the relaxed atoms.", "A negative barrier's size isn't reliable, since the edges were corrected after the charge had settled, and the k-mesh misses the band's extremum. It means that there is little or no barrier, and that the other is about the gap.", "In the joined cell, through much of the slab of Cs, some distances between neighbours have changed by about 0.3 Å beyond any strain, so it may no longer have the structure that is named."]}, "run_times": ["structure search with the learned potential PET-MAD and D3 (74 atoms): 149 s on 16 vCPUs (AMD EPYC).", "r²SCAN+rVV10 potentials and edges of a bulk crystal in our DFT code (2 atoms): 13 s on 16 vCPUs (Intel Xeon).", "HSE06 band edges of a bulk crystal in our DFT code (2 atoms): 19 s on 16 vCPUs (Intel Xeon).", "r²SCAN+rVV10 relaxation of a slab in our DFT code, 2 runs (8 to 74 atoms): 39 to 1,502 s each on 16 vCPUs (Intel Xeon).", "r²SCAN+rVV10 single point of a slab in our DFT code, 2 runs (8 to 74 atoms): 52 to 1,041 s each on 16 vCPUs (Intel Xeon).", "r²SCAN+rVV10 relaxation of a slab in our DFT code (66 atoms): 58 s on 16 vCPUs (AMD EPYC).", "r²SCAN+rVV10 single point of a slab in our DFT code (66 atoms): 169 s on 16 vCPUs (Intel Xeon)."]}